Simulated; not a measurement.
{"material": "P-3m1 Cs₂PtC₂(11-20) on P4/mbm RbAlF₄(001)", "family": "junctions of semiconductors and insulators", "design": {"substrate": "RbAlF4", "film": "Cs2PtC2", "fit": 1}, "method": "One abrupt interface between two stoichiometric slabs in vacuum, at 0 K, with the film strained to the substrate. Indices are on the axes of each space group's standard setting. Each crystal was relaxed beforehand in r²SCAN+rVV10 in VASP. The learned potential PET-MAD ranked its faces and endings, and with D3 chose the arrangement, and but for magnetic metals and some other magnets set the film's thinning and inner displacements and each slab's far face, which DFT holds as they are. r²SCAN+rVV10 in our DFT code (PAW, 480 eV, dipole correction) relaxed up to 6 Å on each side of the interface, and the same atoms of each slab alone, for up to three pairs of endings. The values are those of the pair with the highest work of separation less the cost of its two cuts, which is the potential's less what the bare slabs gain in DFT. Band edges are those of the unstrained bulk crystals in HSE06, plus any spin–orbit shift from r²SCAN in VASP, lined up by the atoms' potentials in each slab's middle, and followed to the interface along any field there.", "check_against_measurements": {"summary": "The valence offsets were compared with published measurements on 103 pairs, whatever face was measured, and the conduction offsets on 40, many of them derived from measured gaps. They were 0.91 and 0.93 eV off (root mean square). Half of the valence offsets were within 0.38 eV, but 19 missed by over 1 eV, and the worst by 3.9 eV. Sorted afterwards, those with a face that is said to be made neutral by a partly filled plane, or with a warning of a field, did no better than predicting no change, and those with a gap of over 6 eV were about 1.2 eV off. The work and the dipole are unchecked. About a fifth of the library was added after this comparison: most of its magnets, ordered alloys and semimetals, every crystal of over 24 atoms, and those with Pr, Nd or a noble gas.", "properties": {"valence offset": {"bar": "missed, with a mean error in a change of 0.92 eV, against a bar of 0.35 and 1.76 for predicting no change", "least_change_taken_as_resolved": "0.95 eV"}, "conduction offset": {"bar": "missed, with a mean error in a change of 0.70 eV, against a bar of 0.35 and 1.42 for predicting no change", "least_change_taken_as_resolved": "0.95 eV"}}}, "warnings": ["Nothing tests how far the two crystals would react in time, or whether this interface could be grown. Other faces, endings or oxygen contents can give very different values."], "caution": "Some of these results are doubtful; see the notes after them.", "substrate": {"formula": "RbAlF4", "space_group": "P4/mbm", "lattice_lengths_A": [5.074, 5.074, 6.233], "face": "(001)", "cells_in_the_ending": 1, "outer_planes_before_relaxing": "Rb, F₂ at 1.4 Å (the cut goes through a plane of Rb₂, and leaves it partly filled, with Rb)", "on_the_relaxed_bare_face": "each element's outermost atom lies at a depth of 0.0 Å for Rb, 0.8 Å for F and 2.6 Å for Al", "hse06_gap_eV": 9.66, "r2scan_rvv10_gap_without_spin_orbit_coupling_eV": 8.23, "spin_orbit_coupling_included": true, "bare_ionisation_energy_eV": 7.4, "bare_electron_affinity_eV": -2.26}, "film": {"formula": "Cs2PtC2", "space_group": "P-3m1", "lattice_lengths_A": [5.638, 5.638, 5.199], "face": "(11-20)", "cells_in_the_ending": 1, "outer_planes_before_relaxing": "Cs₂PtC₂, Cs₂PtC₂ at 2.8 Å", "on_the_relaxed_bare_face": "each element's outermost atom lies at a depth of 0.0 Å for Cs, 0.3 Å for C and 0.4 Å for Pt", "note": "The lattice lengths are the unstrained crystal's, and the bare levels the strained film's.", "hse06_gap_eV": 1.51, "r2scan_rvv10_gap_without_spin_orbit_coupling_eV": 1.31, "spin_orbit_coupling_included": true, "bare_ionisation_energy_eV": 2.65, "bare_electron_affinity_eV": 1.13}, "fit": "1 cell of Cs₂PtC₂(11-20) on 2 of RbAlF₄(001), with [0001] along [100], in 51.5 Å² and 112 atoms; the film is strained by +3.9% and −2.4% in the plane and −1.1% along its normal", "values": {"valence_offset_eV": 7.4, "conduction_offset_eV": -0.75, "work_of_separation_J_per_m2": 0.34, "shortest_distance_across_A": 2.96, "interface_dipole_eV": 2.65, "alignment": "straddling (type I), with the lower conduction edge in Cs₂PtC₂ and the higher valence edge in Cs₂PtC₂"}, "standard_errors": {}, "definitions": {"valence_offset_eV": "The film's valence edge less the substrate's.", "conduction_offset_eV": "The film's conduction edge less the substrate's.", "work_of_separation_J_per_m2": "The energy to part the interface into two relaxed slabs, with the film still strained.", "shortest_distance_across_A": "The shortest distance between an atom of the substrate and one of the film.", "interface_dipole_eV": "How far joining raises the film's levels against the substrate's, from where a common vacuum level puts them."}, "search": ["the learned potential PET-MAD, with D3's dispersion, relaxed 32 placings, and has a work of separation of 0.41 J/m² for this one", "RbAlF₄ ends, before relaxing and in one cell of its face, in Rb, F₂ at 1.4 Å (the cut goes through a plane of Rb₂, and leaves it partly filled, with Rb)", "Cs₂PtC₂ ends, before relaxing and in one cell of its face, in Cs₂PtC₂, Cs₂PtC₂ at 2.8 Å"], "other_endings": [], "bonding": "shortest distance across 2.96 Å (Cs–F, the film's atom first); contacts within 1.17 times their covalent radii and 0.7 Å of both atoms' shortest: Cs–F 7.8 per nm² at 2.96–3.15 Å, Pt–Rb 1.9 per nm² at 3.17 Å, C–Rb 1.9 per nm² at 3.20 Å, Cs–Rb 1.9 per nm² at 4.05 Å", "structure": {"cell_A": [[5.074, 0.0, 0.0], [0.0, 10.149, 0.0], [0.0, 0.0, 53.76]], "symbols": "Rb F F Al Al F F F F F F Rb Rb F F Al Al F F F F F F Rb Rb F F Al Al F F F F F F Rb Rb F F Al Al F F F F F F Rb Rb F F Al Al F F F F F F Rb Rb F F Al Al F F F F F F Rb Cs Cs Pt C C Cs Cs Pt C C Cs Cs Pt C C Cs Cs Pt C C Cs Cs Pt C C Cs Cs Pt C C Cs Cs Pt C C Cs Cs Pt C C", "substrate_atoms": 72, "positions_from_the_learned_potential_A": [[5.07, 2.53, 6.84], [5.06, 10.14, 7.64], [2.53, 2.54, 7.64], [5.07, 10.15, 9.41], [2.53, 2.54, 9.41], [4.05, 1.52, 9.4], [1.01, 3.55, 9.4], [3.56, 4.04, 9.42], [1.5, 1.03, 9.41], [5.07, 0.0, 11.17], [2.53, 2.53, 11.17], [0.0, 2.54, 12.55], [2.54, 0.0, 12.55], [0.0, 0.0, 13.91], [2.54, 2.54, 13.91], [0.0, 0.0, 15.67], [2.54, 2.54, 15.67], [4.05, 1.52, 15.67], [1.02, 3.56, 15.67], [3.56, 4.05, 15.67], [1.52, 1.02, 15.67], [0.0, 0.0, 17.43], [2.54, 2.54, 17.43], [0.0, 2.54, 18.79], [2.54, 0.0, 18.79], [5.04, 10.14, 20.21], [2.58, 2.52, 20.19], [5.06, 10.14, 21.96], [2.52, 2.54, 21.94], [4.01, 1.49, 22.03], [1.0, 3.55, 21.86], [3.54, 4.07, 21.98], [1.5, 1.01, 21.95], [0.01, 10.11, 23.72], [2.44, 2.62, 23.71], [2.54, 0.17, 24.55], [5.07, 7.61, 6.84], [5.06, 5.07, 7.64], [2.53, 7.61, 7.64], [5.07, 5.07, 9.41], [2.53, 7.61, 9.41], [4.05, 6.59, 9.4], [1.01, 8.63, 9.4], [3.56, 9.12, 9.42], [1.5, 6.1, 9.41], [5.07, 5.08, 11.17], [2.53, 7.61, 11.17], [0.0, 7.61, 12.55], [2.54, 5.07, 12.55], [0.0, 5.07, 13.91], [2.54, 7.61, 13.91], [0.0, 5.07, 15.67], [2.54, 7.61, 15.67], [4.05, 6.59, 15.67], [1.02, 8.63, 15.67], [3.56, 9.13, 15.67], [1.52, 6.1, 15.67], [0.0, 5.07, 17.43], [2.54, 7.61, 17.43], [0.0, 7.61, 18.79], [2.54, 5.07, 18.79], [5.04, 5.21, 20.27], [2.58, 7.5, 20.28], [5.07, 5.05, 22.0], [2.53, 7.59, 22.02], [4.05, 6.57, 22.21], [1.02, 8.61, 21.96], [3.54, 9.1, 22.0], [1.52, 6.07, 22.13], [0.04, 4.91, 23.81], [2.49, 7.65, 23.82], [2.59, 4.99, 24.7], [2.05, 6.91, 46.89], [0.66, 0.89, 46.92], [3.88, 3.89, 46.35], [1.97, 3.88, 46.35], [0.72, 3.92, 46.35], [2.37, 2.14, 43.77], [0.11, 5.72, 43.8], [3.85, 9.02, 44.24], [1.94, 9.0, 44.2], [0.69, 9.03, 44.2], [2.32, 7.33, 41.15], [0.1, 0.59, 41.15], [3.76, 3.96, 41.15], [1.86, 3.97, 41.15], [0.6, 3.95, 41.15], [2.32, 2.26, 38.36], [0.1, 5.67, 38.36], [3.76, 9.03, 38.36], [1.86, 9.05, 38.36], [0.6, 9.03, 38.36], [2.32, 7.33, 35.57], [0.1, 0.59, 35.57], [3.76, 3.96, 35.57], [1.86, 3.97, 35.57], [0.6, 3.95, 35.57], [2.32, 2.26, 32.78], [0.1, 5.67, 32.78], [3.76, 9.03, 32.79], [1.86, 9.05, 32.78], [0.6, 9.03, 32.78], [1.89, 7.42, 29.7], [5.01, 0.89, 30.27], [3.06, 4.09, 29.85], [1.15, 4.09, 29.91], [4.96, 4.13, 29.91], [0.33, 2.81, 27.03], [5.06, 7.65, 25.29], [3.42, 9.82, 27.54], [1.51, 9.83, 27.51], [0.25, 9.8, 27.49]], "relaxed_positions_A": [[5.07, 2.53, 6.84], [5.06, 10.14, 7.64], [2.53, 2.54, 7.64], [5.07, 10.15, 9.41], [2.53, 2.54, 9.41], [4.05, 1.52, 9.4], [1.01, 3.55, 9.4], [3.56, 4.04, 9.42], [1.5, 1.03, 9.41], [5.07, 0.0, 11.17], [2.53, 2.53, 11.17], [0.0, 2.54, 12.55], [2.54, 0.0, 12.55], [0.0, 0.0, 13.91], [2.54, 2.54, 13.91], [0.0, 0.0, 15.67], [2.54, 2.54, 15.67], [4.05, 1.52, 15.67], [1.02, 3.56, 15.67], [3.56, 4.05, 15.67], [1.52, 1.02, 15.67], [0.0, 0.0, 17.43], [2.54, 2.54, 17.43], [0.0, 2.54, 18.79], [2.54, 0.0, 18.79], [5.04, 10.19, 20.15], [2.58, 2.5, 20.14], [5.06, 10.13, 21.91], [2.52, 2.53, 21.9], [4.01, 1.49, 21.98], [1.01, 3.56, 21.78], [3.54, 4.06, 21.9], [1.5, 1.01, 21.91], [0.0, 10.02, 23.65], [2.44, 2.63, 23.65], [2.53, 0.18, 24.59], [5.07, 7.61, 6.84], [5.06, 5.07, 7.64], [2.53, 7.61, 7.64], [5.07, 5.07, 9.41], [2.53, 7.61, 9.41], [4.05, 6.59, 9.4], [1.01, 8.63, 9.4], [3.56, 9.12, 9.42], [1.5, 6.1, 9.41], [5.07, 5.08, 11.17], [2.53, 7.61, 11.17], [0.0, 7.61, 12.55], [2.54, 5.07, 12.55], [0.0, 5.07, 13.91], [2.54, 7.61, 13.91], [0.0, 5.07, 15.67], [2.54, 7.61, 15.67], [4.05, 6.59, 15.67], [1.02, 8.63, 15.67], [3.56, 9.13, 15.67], [1.52, 6.1, 15.67], [0.0, 5.07, 17.43], [2.54, 7.61, 17.43], [0.0, 7.61, 18.79], [2.54, 5.07, 18.79], [5.04, 5.17, 20.17], [2.58, 7.51, 20.17], [5.07, 5.06, 21.93], [2.53, 7.6, 21.93], [4.04, 6.57, 22.06], [1.01, 8.61, 21.81], [3.53, 9.11, 21.87], [1.51, 6.08, 21.99], [0.04, 4.96, 23.7], [2.48, 7.66, 23.7], [2.59, 5.03, 24.58], [1.51, 7.07, 47.01], [0.12, 1.05, 47.04], [3.34, 4.04, 46.47], [1.43, 4.04, 46.47], [0.17, 4.07, 46.47], [1.83, 2.3, 43.89], [-0.43, 5.88, 43.92], [3.31, 9.18, 44.36], [1.4, 9.15, 44.32], [0.14, 9.19, 44.32], [1.78, 7.49, 41.27], [-0.44, 0.75, 41.27], [3.22, 4.12, 41.27], [1.31, 4.13, 41.27], [0.05, 4.11, 41.27], [1.78, 2.41, 38.48], [-0.44, 5.82, 38.48], [3.22, 9.19, 38.48], [1.31, 9.2, 38.48], [0.05, 9.18, 38.48], [1.78, 7.49, 35.69], [-0.44, 0.75, 35.69], [3.22, 4.12, 35.69], [1.31, 4.13, 35.69], [0.05, 4.11, 35.69], [1.78, 2.41, 32.9], [-0.44, 5.82, 32.9], [3.22, 9.19, 32.91], [1.31, 9.2, 32.9], [0.05, 9.18, 32.9], [1.7, 7.49, 29.98], [4.56, 0.89, 30.37], [3.23, 4.19, 30.01], [1.33, 4.19, 30.06], [5.14, 4.21, 30.04], [0.77, 2.7, 27.35], [5.09, 7.63, 25.39], [3.43, 9.69, 27.57], [1.52, 9.69, 27.56], [0.26, 9.69, 27.57]], "largest_force_eV_per_A": 0.058}, "notes_on_the_results": {"warnings": ["The slab of RbAlF₄ carries a field, by which its levels are put 0.21 eV lower at the interface than in its middle. The values are less sure for that.", "RbAlF₄'s bare levels, and so the dipole, are those of its partly filled plane, and may be far from a real surface's. So may the line-up, where the crystals hardly bond.", "The slab of Cs₂PtC₂ carries a field, by which its levels are put 0.16 eV higher at the interface than in its middle. The values are less sure for that.", "In the slab of Cs₂PtC₂, the elements' potentials have shifted from the bulk's by amounts that differ by 0.35 eV, and their mean places its edges.", "The joined cell has rearranged, moving an atom of Cs in Cs₂PtC₂ by 2.7 Å, and another search could end elsewhere."]}, "run_times": ["structure search with the learned potential PET-MAD and D3 (112 atoms): 365 s on 16 vCPUs (AMD EPYC).", "r²SCAN+rVV10 potentials and edges of a bulk crystal in our DFT code, 2 runs (5 to 12 atoms): 6 to 7 s each on 16 vCPUs (AMD EPYC).", "HSE06 band edges of a bulk crystal in our DFT code, 2 runs (5 to 12 atoms): 8 to 9 s each on 16 vCPUs (AMD EPYC).", "r²SCAN+rVV10 relaxation of a slab in our DFT code (112 atoms): 3,894 s on 16 vCPUs (Intel Xeon).", "r²SCAN+rVV10 single point of a slab in our DFT code (112 atoms): 642 s on 16 vCPUs (Intel Xeon).", "r²SCAN+rVV10 relaxation of a slab in our DFT code, 2 runs (40 to 72 atoms): 87 to 102 s each on 16 vCPUs (Intel Xeon).", "r²SCAN+rVV10 single point of a slab in our DFT code, 2 runs (40 to 72 atoms): 13 to 25 s each on 16 vCPUs (AMD EPYC, Intel Xeon)."]}